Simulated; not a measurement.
{"material": "I4₁/amd TbPO₄(110) on Immm Li₂PdO₂(011)", "family": "junctions of semiconductors and insulators", "design": {"substrate": "Li2PdO2", "film": "TbPO4", "fit": 1}, "method": "One abrupt interface between two stoichiometric slabs in vacuum, at 0 K, with the film strained to the substrate. Indices are on the axes of each space group's standard setting. Each crystal was relaxed beforehand in r²SCAN+rVV10 in VASP. The learned potential PET-MAD ranked its faces and endings, and with D3 chose the arrangement, and but for magnetic metals and some other magnets set the film's thinning and inner displacements and each slab's far face, which DFT holds as they are. r²SCAN+rVV10 in our DFT code (PAW, 480 eV, dipole correction) relaxed up to 6 Å on each side of the interface, and the same atoms of each slab alone, for up to three pairs of endings. The values are those of the pair with the highest work of separation less the cost of its two cuts, which is the potential's less what the bare slabs gain in DFT. Band edges are those of the unstrained bulk crystals in HSE06, plus any spin–orbit shift from r²SCAN in VASP, lined up by the atoms' potentials in each slab's middle, and followed to the interface along any field there.", "check_against_measurements": {"summary": "The valence offsets were compared with published measurements on 103 pairs, whatever face was measured, and the conduction offsets on 40, many of them derived from measured gaps. They were 0.91 and 0.93 eV off (root mean square). Half of the valence offsets were within 0.38 eV, but 19 missed by over 1 eV, and the worst by 3.9 eV. Sorted afterwards, those with a face that is said to be made neutral by a partly filled plane, or with a warning of a field, did no better than predicting no change, and those with a gap of over 6 eV were about 1.2 eV off. The work and the dipole are unchecked. About a fifth of the library was added after this comparison: most of its magnets, ordered alloys and semimetals, every crystal of over 24 atoms, and those with Pr, Nd or a noble gas.", "properties": {"valence offset": {"bar": "missed, with a mean error in a change of 0.92 eV, against a bar of 0.35 and 1.76 for predicting no change", "least_change_taken_as_resolved": "0.95 eV"}, "conduction offset": {"bar": "missed, with a mean error in a change of 0.70 eV, against a bar of 0.35 and 1.42 for predicting no change", "least_change_taken_as_resolved": "0.95 eV"}}}, "known_limit": "Where our DFT code holds a lanthanide's 4f shell in the core, it uses pslibrary's PAW files with an added f projector. That projector was set by agreement with VASP, so a repeat in VASP isn't wholly independent. Our DFT code often warns that a k-mesh, which is shifted off Γ, lacks the crystal's symmetry. For 107 bulk crystals with that warning, the HSE06 gaps were within 0.1 eV of VASP's. Its effect on the slabs is untested.", "warnings": ["The 4f electrons of Tb are held in the core, as for a trivalent atom, by pslibrary's PAW files with an added f projector that was set by agreement with VASP.", "Nothing tests how far the two crystals would react in time, or whether this interface could be grown. Other faces, endings or oxygen contents can give very different values."], "substrate": {"formula": "Li2PdO2", "space_group": "Immm", "lattice_lengths_A": [2.988, 3.732, 9.159], "face": "(011)", "cells_in_the_ending": 1, "outer_planes_before_relaxing": "Li, O at 0.5 Å, Pd at 1.0 Å, O at 1.6 Å", "on_the_relaxed_bare_face": "each element's outermost atom lies at a depth of 0.0 Å for Li, 0.4 Å for O and 0.9 Å for Pd", "hse06_gap_eV": 3.25, "r2scan_rvv10_gap_without_spin_orbit_coupling_eV": 1.61, "spin_orbit_coupling_included": true, "bare_ionisation_energy_eV": 4.94, "bare_electron_affinity_eV": 1.69}, "film": {"formula": "TbPO4", "space_group": "I4_1/amd", "lattice_lengths_A": [6.882, 6.882, 6.04], "face": "(110)", "cells_in_the_ending": 1, "outer_planes_before_relaxing": "O₂, TbP at 0.9 Å, O₂ at 1.7 Å, O₂ at 2.4 Å", "on_the_relaxed_bare_face": "each element's outermost atom lies at a depth of 0.0 Å for O, 0.8 Å for P and 1.0 Å for Tb", "note": "The lattice lengths are the unstrained crystal's, and the bare levels the strained film's.", "hse06_gap_eV": 7.91, "r2scan_rvv10_gap_without_spin_orbit_coupling_eV": 6.7, "spin_orbit_coupling_included": true, "bare_ionisation_energy_eV": 9.0, "bare_electron_affinity_eV": 1.09}, "fit": "2 cells of TbPO₄(110) on 4 of Li₂PdO₂(011), with [001] along [100], in 59.1 Å² and 236 atoms; the film is strained by +1.6% and −1.0% in the plane and −0.5% along its normal", "values": {"valence_offset_eV": -2.64, "conduction_offset_eV": 2.02, "work_of_separation_J_per_m2": 0.59, "shortest_distance_across_A": 2.05, "interface_dipole_eV": 1.42, "alignment": "straddling (type I), with the lower conduction edge in Li₂PdO₂ and the higher valence edge in Li₂PdO₂"}, "standard_errors": {}, "definitions": {"valence_offset_eV": "The film's valence edge less the substrate's.", "conduction_offset_eV": "The film's conduction edge less the substrate's.", "work_of_separation_J_per_m2": "The energy to part the interface into two relaxed slabs, with the film still strained.", "shortest_distance_across_A": "The shortest distance between an atom of the substrate and one of the film.", "interface_dipole_eV": "How far joining raises the film's levels against the substrate's, from where a common vacuum level puts them."}, "search": ["the learned potential PET-MAD, with D3's dispersion, relaxed 32 placings, and has a work of separation of 0.68 J/m² for this one", "Li₂PdO₂ ends, before relaxing and in one cell of its face, in Li, O at 0.5 Å, Pd at 1.0 Å, O at 1.6 Å", "TbPO₄ ends, before relaxing and in one cell of its face, in O₂, TbP at 0.9 Å, O₂ at 1.7 Å, O₂ at 2.4 Å", "the potential has no spin, and was given Y in place of Tb"], "other_endings": [], "bonding": "shortest distance across 2.05 Å (O–Li, the film's atom first); contacts within 1.17 times their covalent radii and 0.7 Å of both atoms' shortest: O–Li 6.8 per nm² at 2.05–2.26 Å, Tb–O 1.7 per nm² at 2.38 Å, Tb–Pd 1.7 per nm² at 3.32 Å", "structure": {"cell_A": [[-5.977, 0.0, 0.0], [0.0, -9.89, 0.0], [0.0, 0.0, 56.0]], "symbols": "Li O Pd O Li Li O Pd O Li Li O Pd O Li Li O Pd O Li Li O Pd O Li Li O Pd O Li Li O Pd O Li Li O Pd O Li Li O Pd O Li Li O Pd O Li Li O Pd O Li Li O Pd O Li Li O Pd O Li Li O Pd O Li Li O Pd O Li Li O Pd O Li Li O Pd O Li Li O Pd O Li Li O Pd O Li Li O Pd O Li Li O Pd O Li Li O Pd O Li Li O Pd O Li Li O Pd O Li Li O Pd O Li Li O Pd O Li Li O Pd O Li Li O Pd O Li O O Tb P O O O O Tb P O O O O Tb P O O O O Tb P O O O O Tb P O O O O Tb P O O O O Tb P O O O O Tb P O O O O Tb P O O O O Tb P O O O O Tb P O O O O Tb P O O O O Tb P O O O O Tb P O O O O Tb P O O O O Tb P O O", "substrate_atoms": 140, "positions_from_the_learned_potential_A": [[-2.98, -3.78, 6.62], [-1.49, -2.69, 7.05], [-2.98, -1.39, 7.54], [-1.49, -0.09, 8.04], [-1.49, -3.81, 8.61], [-1.49, -0.44, 9.94], [-1.49, -4.13, 10.47], [-2.99, -2.85, 10.98], [-1.49, -1.56, 11.49], [-2.99, -0.31, 12.0], [-1.49, -1.86, 13.38], [-2.99, -0.6, 13.9], [-2.99, -4.26, 14.42], [-1.49, -2.97, 14.94], [-2.99, -1.71, 15.46], [-1.49, -3.26, 16.84], [-2.99, -2.0, 17.35], [-1.49, -0.72, 17.87], [-1.49, -4.38, 18.4], [-2.99, -3.12, 18.91], [-1.49, -4.67, 20.29], [-2.99, -3.41, 20.81], [-1.49, -2.13, 21.33], [-2.99, -0.84, 21.85], [-2.99, -4.53, 22.37], [-2.99, -1.14, 23.75], [-2.99, -4.82, 24.26], [-1.5, -3.54, 24.77], [-3.0, -2.26, 25.29], [-1.51, -1.01, 25.76], [-3.0, -2.59, 27.21], [-1.51, -1.28, 27.58], [-4.48, -5.02, 28.09], [-2.95, -3.76, 28.73], [-1.36, -2.4, 29.14], [-1.49, -8.73, 6.62], [-5.97, -7.64, 7.05], [-1.49, -6.33, 7.54], [-5.97, -5.04, 8.04], [-5.97, -8.75, 8.61], [-5.97, -5.39, 9.94], [-5.98, -9.08, 10.47], [-1.49, -7.79, 10.98], [-5.98, -6.51, 11.49], [-1.49, -5.25, 12.0], [-5.98, -6.8, 13.38], [-1.49, -5.54, 13.9], [-1.49, -9.2, 14.42], [-5.98, -7.92, 14.94], [-1.49, -6.66, 15.46], [-5.98, -8.21, 16.84], [-1.49, -6.95, 17.35], [-5.98, -5.67, 17.87], [-5.98, -9.33, 18.4], [-1.49, -8.07, 18.91], [-5.98, -9.62, 20.29], [-1.49, -8.36, 20.81], [-5.98, -7.07, 21.33], [-1.49, -5.79, 21.85], [-1.49, -9.48, 22.37], [-1.49, -6.08, 23.75], [-1.49, -9.77, 24.26], [-0.0, -8.48, 24.77], [-1.5, -7.19, 25.26], [-5.95, -5.96, 25.82], [-1.53, -7.49, 27.1], [-5.95, -6.36, 27.69], [-3.0, -0.1, 28.3], [-1.48, -8.66, 28.48], [-0.04, -7.62, 29.1], [-5.97, -3.78, 6.62], [-4.48, -2.69, 7.05], [-5.97, -1.39, 7.54], [-4.48, -0.09, 8.04], [-4.48, -3.81, 8.61], [-4.48, -0.44, 9.94], [-4.48, -4.13, 10.47], [-5.98, -2.85, 10.98], [-4.48, -1.56, 11.49], [-0.0, -0.31, 12.0], [-4.48, -1.86, 13.38], [-0.0, -0.6, 13.9], [-5.98, -4.26, 14.42], [-4.48, -2.97, 14.94], [-0.0, -1.71, 15.46], [-4.48, -3.26, 16.84], [-0.0, -2.0, 17.35], [-4.48, -0.72, 17.87], [-4.48, -4.38, 18.4], [-0.0, -3.12, 18.91], [-4.48, -4.67, 20.29], [-0.0, -3.41, 20.81], [-4.48, -2.13, 21.33], [-5.98, -0.84, 21.85], [-0.0, -4.53, 22.37], [-5.98, -1.14, 23.75], [-0.0, -4.82, 24.26], [-4.48, -3.53, 24.76], [-5.97, -2.24, 25.25], [-4.46, -0.98, 25.87], [-5.95, -2.52, 27.08], [-4.47, -1.43, 27.89], [-1.5, -5.09, 28.26], [-0.07, -3.73, 28.4], [-4.63, -2.94, 29.37], [-4.47, -8.73, 6.62], [-2.98, -7.64, 7.05], [-4.48, -6.33, 7.54], [-2.99, -5.04, 8.04], [-2.98, -8.75, 8.61], [-2.98, -5.39, 9.94], [-2.99, -9.08, 10.47], [-4.48, -7.79, 10.98], [-2.99, -6.51, 11.49], [-4.48, -5.25, 12.0], [-2.99, -6.8, 13.38], [-4.48, -5.54, 13.9], [-4.48, -9.2, 14.42], [-2.99, -7.92, 14.94], [-4.48, -6.66, 15.46], [-2.99, -8.21, 16.84], [-4.48, -6.95, 17.35], [-2.99, -5.67, 17.87], [-2.99, -9.33, 18.4], [-4.48, -8.07, 18.91], [-2.99, -9.62, 20.29], [-4.48, -8.36, 20.81], [-2.99, -7.07, 21.33], [-4.48, -5.79, 21.85], [-4.48, -9.48, 22.37], [-4.48, -6.08, 23.75], [-4.48, -9.77, 24.26], [-2.99, -8.48, 24.77], [-4.48, -7.21, 25.3], [-3.01, -5.95, 25.85], [-4.43, -7.59, 27.2], [-3.02, -6.39, 27.8], [-5.97, -0.08, 28.19], [-4.53, -8.87, 29.25], [-2.95, -7.57, 29.5], [-1.82, -3.3, 49.38], [-0.99, -6.78, 49.38], [-5.89, -2.57, 48.36], [-5.89, -7.51, 48.58], [-2.0, -1.62, 47.68], [-0.81, -8.45, 47.68], [-5.34, -0.97, 46.88], [-3.45, -9.1, 46.88], [-1.41, -0.09, 46.07], [-4.4, -0.09, 46.03], [-5.36, -9.14, 45.18], [-3.43, -0.94, 45.19], [-1.94, -8.36, 44.5], [-0.87, -1.72, 44.5], [-5.89, -7.51, 43.64], [-5.89, -2.57, 43.64], [-1.95, -6.64, 42.8], [-0.86, -3.43, 42.8], [-2.36, -0.96, 42.06], [-0.45, -9.11, 42.06], [-4.4, -0.09, 41.22], [-1.41, -0.1, 41.22], [-2.37, -9.14, 40.36], [-0.44, -0.94, 40.37], [-1.94, -3.41, 39.65], [-0.88, -6.67, 39.66], [-5.89, -2.57, 38.8], [-5.89, -7.51, 38.8], [-1.95, -1.7, 37.96], [-0.86, -8.38, 37.95], [-5.35, -0.96, 37.22], [-3.44, -9.11, 37.22], [-1.41, -0.09, 36.38], [-4.39, -0.1, 36.37], [-5.35, -9.13, 35.52], [-3.44, -0.94, 35.51], [-1.96, -8.39, 34.8], [-0.86, -1.67, 34.74], [-5.89, -7.54, 34.01], [-5.88, -2.54, 33.91], [-1.92, -6.69, 33.1], [-0.89, -3.41, 33.08], [-2.44, -0.98, 32.35], [-0.39, -9.18, 32.44], [-4.4, -9.87, 31.46], [-1.43, -0.08, 31.58], [-2.36, -8.97, 30.92], [-0.54, -0.97, 30.69], [-4.81, -8.24, 49.38], [-3.98, -1.84, 49.38], [-2.9, -7.51, 48.36], [-2.9, -2.56, 48.58], [-4.99, -6.57, 47.68], [-3.8, -3.5, 47.68], [-2.35, -5.91, 46.88], [-0.46, -4.16, 46.88], [-4.4, -5.04, 46.07], [-1.41, -5.04, 46.03], [-2.37, -4.2, 45.18], [-0.44, -5.88, 45.19], [-4.93, -3.41, 44.5], [-3.86, -6.67, 44.5], [-2.9, -2.57, 43.64], [-2.9, -7.51, 43.64], [-4.94, -1.7, 42.8], [-3.85, -8.38, 42.8], [-5.35, -5.91, 42.06], [-3.44, -4.17, 42.06], [-1.41, -5.04, 41.22], [-4.39, -5.04, 41.22], [-5.36, -4.2, 40.36], [-3.43, -5.88, 40.37], [-4.92, -8.35, 39.65], [-3.87, -1.73, 39.66], [-2.9, -7.51, 38.8], [-2.9, -2.57, 38.8], [-4.94, -6.64, 37.96], [-3.85, -3.43, 37.95], [-2.36, -5.91, 37.22], [-0.45, -4.17, 37.22], [-4.4, -5.04, 36.38], [-1.41, -5.04, 36.37], [-2.36, -4.19, 35.51], [-0.45, -5.89, 35.52], [-4.95, -3.41, 34.78], [-3.84, -6.65, 34.79], [-2.91, -2.55, 33.97], [-2.9, -7.52, 33.95], [-4.92, -1.73, 33.02], [-3.88, -8.37, 33.11], [-5.36, -6.0, 32.38], [-3.38, -4.26, 32.46], [-1.38, -5.04, 31.64], [-4.35, -5.11, 31.59], [-5.29, -4.18, 30.83], [-3.38, -5.98, 30.78]], "relaxed_positions_A": [[-2.98, -3.78, 6.62], [-1.49, -2.69, 7.05], [-2.98, -1.39, 7.54], [-1.49, -0.09, 8.04], [-1.49, -3.81, 8.61], [-1.49, -0.44, 9.94], [-1.49, -4.13, 10.47], [-2.99, -2.85, 10.98], [-1.49, -1.56, 11.49], [-2.99, -0.31, 12.0], [-1.49, -1.86, 13.38], [-2.99, -0.6, 13.9], [-2.99, -4.26, 14.42], [-1.49, -2.97, 14.94], [-2.99, -1.71, 15.46], [-1.49, -3.26, 16.84], [-2.99, -2.0, 17.35], [-1.49, -0.72, 17.87], [-1.49, -4.38, 18.4], [-2.99, -3.12, 18.91], [-1.49, -4.67, 20.29], [-2.99, -3.41, 20.81], [-1.49, -2.13, 21.33], [-2.99, -0.84, 21.85], [-2.99, -4.53, 22.37], [-2.99, -1.14, 23.75], [-2.99, -4.82, 24.26], [-1.5, -3.54, 24.78], [-3.0, -2.26, 25.32], [-1.51, -1.01, 25.77], [-3.0, -2.6, 27.24], [-1.51, -1.27, 27.59], [-4.47, -5.02, 28.14], [-2.92, -3.75, 28.8], [-1.36, -2.41, 29.15], [-1.49, -8.73, 6.62], [-5.97, -7.64, 7.05], [-1.49, -6.33, 7.54], [-5.97, -5.04, 8.04], [-5.97, -8.75, 8.61], [-5.97, -5.39, 9.94], [-5.98, -9.08, 10.47], [-1.49, -7.79, 10.98], [-5.98, -6.51, 11.49], [-1.49, -5.25, 12.0], [-5.98, -6.8, 13.38], [-1.49, -5.54, 13.9], [-1.49, -9.2, 14.42], [-5.98, -7.92, 14.94], [-1.49, -6.66, 15.46], [-5.98, -8.21, 16.84], [-1.49, -6.95, 17.35], [-5.98, -5.67, 17.87], [-5.98, -9.33, 18.4], [-1.49, -8.07, 18.91], [-5.98, -9.62, 20.29], [-1.49, -8.36, 20.81], [-5.98, -7.07, 21.33], [-1.49, -5.79, 21.85], [-1.49, -9.48, 22.37], [-1.49, -6.08, 23.75], [-1.49, -9.77, 24.26], [0.0, -8.48, 24.78], [-1.5, -7.19, 25.27], [-5.95, -5.96, 25.82], [-1.53, -7.49, 27.11], [-5.94, -6.35, 27.7], [-2.99, -0.1, 28.33], [-1.47, -8.65, 28.5], [-0.04, -7.6, 29.11], [-5.97, -3.78, 6.62], [-4.48, -2.69, 7.05], [-5.97, -1.39, 7.54], [-4.48, -0.09, 8.04], [-4.48, -3.81, 8.61], [-4.48, -0.44, 9.94], [-4.48, -4.13, 10.47], [-5.98, -2.85, 10.98], [-4.48, -1.56, 11.49], [0.0, -0.31, 12.0], [-4.48, -1.86, 13.38], [0.0, -0.6, 13.9], [-5.98, -4.26, 14.42], [-4.48, -2.97, 14.94], [0.0, -1.71, 15.46], [-4.48, -3.26, 16.84], [0.0, -2.0, 17.35], [-4.48, -0.72, 17.87], [-4.48, -4.38, 18.4], [0.0, -3.12, 18.91], [-4.48, -4.67, 20.29], [0.0, -3.41, 20.81], [-4.48, -2.13, 21.33], [-5.98, -0.84, 21.85], [0.0, -4.53, 22.37], [-5.98, -1.14, 23.75], [0.0, -4.82, 24.26], [-4.48, -3.54, 24.77], [-5.97, -2.24, 25.27], [-4.46, -0.97, 25.88], [-5.95, -2.51, 27.1], [-4.47, -1.45, 27.96], [-1.49, -5.09, 28.29], [-0.06, -3.73, 28.43], [-4.61, -2.92, 29.38], [-4.47, -8.73, 6.62], [-2.98, -7.64, 7.05], [-4.48, -6.33, 7.54], [-2.99, -5.04, 8.04], [-2.98, -8.75, 8.61], [-2.98, -5.39, 9.94], [-2.99, -9.08, 10.47], [-4.48, -7.79, 10.98], [-2.99, -6.51, 11.49], [-4.48, -5.25, 12.0], [-2.99, -6.8, 13.38], [-4.48, -5.54, 13.9], [-4.48, -9.2, 14.42], [-2.99, -7.92, 14.94], [-4.48, -6.66, 15.46], [-2.99, -8.21, 16.84], [-4.48, -6.95, 17.35], [-2.99, -5.67, 17.87], [-2.99, -9.33, 18.4], [-4.48, -8.07, 18.91], [-2.99, -9.62, 20.29], [-4.48, -8.36, 20.81], [-2.99, -7.07, 21.33], [-4.48, -5.79, 21.85], [-4.48, -9.48, 22.37], [-4.48, -6.08, 23.75], [-4.48, -9.77, 24.26], [-2.99, -8.48, 24.77], [-4.47, -7.21, 25.31], [-3.02, -5.94, 25.85], [-4.43, -7.59, 27.2], [-3.01, -6.4, 27.83], [-5.96, -0.08, 28.23], [-4.53, -8.87, 29.3], [-2.95, -7.56, 29.5], [-1.83, -3.3, 49.41], [-1.0, -6.79, 49.41], [-5.9, -2.57, 48.39], [-5.9, -7.52, 48.61], [-2.01, -1.63, 47.72], [-0.82, -8.45, 47.71], [-5.35, -0.98, 46.91], [-3.46, -9.11, 46.91], [-1.42, -0.1, 46.1], [-4.41, -0.1, 46.07], [-5.37, -9.15, 45.22], [-3.44, -0.95, 45.22], [-1.95, -8.37, 44.53], [-0.88, -1.73, 44.54], [-5.9, -7.52, 43.68], [-5.9, -2.57, 43.68], [-1.96, -6.65, 42.84], [-0.87, -3.44, 42.83], [-2.37, -0.97, 42.1], [-0.46, -9.12, 42.09], [-4.41, -0.1, 41.25], [-1.42, -0.1, 41.25], [-2.38, -9.15, 40.4], [-0.45, -0.94, 40.4], [-1.95, -3.41, 39.69], [-0.89, -6.68, 39.69], [-5.9, -2.57, 38.83], [-5.9, -7.52, 38.83], [-1.96, -1.7, 37.99], [-0.87, -8.38, 37.99], [-5.36, -0.97, 37.25], [-3.45, -9.12, 37.25], [-1.42, -0.1, 36.41], [-4.4, -0.1, 36.41], [-5.36, -9.13, 35.57], [-3.45, -0.96, 35.55], [-1.97, -8.39, 34.83], [-0.87, -1.68, 34.78], [-5.9, -7.55, 34.01], [-5.9, -2.56, 33.94], [-1.92, -6.69, 33.12], [-0.9, -3.43, 33.12], [-2.45, -1.0, 32.36], [-0.4, -9.2, 32.47], [-4.41, -9.87, 31.45], [-1.43, -0.1, 31.59], [-2.35, -8.97, 30.94], [-0.55, -0.99, 30.71], [-4.82, -8.25, 49.41], [-3.99, -1.85, 49.41], [-2.91, -7.52, 48.39], [-2.91, -2.57, 48.61], [-5.0, -6.57, 47.72], [-3.81, -3.51, 47.71], [-2.36, -5.92, 46.91], [-0.47, -4.16, 46.91], [-4.41, -5.04, 46.1], [-1.42, -5.05, 46.07], [-2.38, -4.2, 45.22], [-0.45, -5.89, 45.22], [-4.94, -3.42, 44.53], [-3.87, -6.67, 44.54], [-2.91, -2.57, 43.68], [-2.91, -7.52, 43.68], [-4.95, -1.7, 42.84], [-3.86, -8.38, 42.83], [-5.36, -5.91, 42.1], [-3.45, -4.18, 42.09], [-1.42, -5.05, 41.25], [-4.4, -5.05, 41.25], [-5.37, -4.21, 40.4], [-3.44, -5.89, 40.4], [-4.93, -8.36, 39.69], [-3.88, -1.73, 39.69], [-2.91, -7.52, 38.83], [-2.91, -2.57, 38.83], [-4.95, -6.65, 37.99], [-3.86, -3.44, 37.99], [-2.37, -5.91, 37.25], [-0.46, -4.18, 37.25], [-4.4, -5.05, 36.41], [-1.42, -5.05, 36.41], [-2.37, -4.19, 35.56], [-0.46, -5.91, 35.56], [-4.97, -3.42, 34.82], [-3.85, -6.65, 34.82], [-2.93, -2.56, 33.98], [-2.91, -7.52, 33.97], [-4.94, -1.74, 33.06], [-3.88, -8.37, 33.14], [-5.38, -6.01, 32.38], [-3.39, -4.28, 32.5], [-1.39, -5.04, 31.61], [-4.35, -5.11, 31.61], [-5.28, -4.17, 30.86], [-3.39, -5.98, 30.8]], "largest_force_eV_per_A": 0.033}, "run_times": ["structure search with the learned potential PET-MAD and D3 (236 atoms): 411 s on 16 vCPUs (Intel Xeon).", "r²SCAN+rVV10 potentials and edges of a bulk crystal in our DFT code, 2 runs (5 to 12 atoms): 5 to 11 s each on 16 vCPUs (AMD EPYC, Intel Xeon).", "HSE06 band edges of a bulk crystal in our DFT code (5 atoms): 6 s on 16 vCPUs (AMD EPYC).", "HSE06 band edges of a bulk crystal in our DFT code (12 atoms): 36 s on 16 vCPUs (AMD EPYC).", "r²SCAN+rVV10 relaxation of a slab in our DFT code, 3 runs (96 to 236 atoms): 83 to 712 s each on 16 vCPUs (AMD EPYC).", "r²SCAN+rVV10 single point of a slab in our DFT code, 3 runs (96 to 236 atoms): 37 to 645 s each on 16 vCPUs (AMD EPYC, Intel Xeon)."]}